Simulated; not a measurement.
{"property": "local vibrational modes of a defect", "host": "α-quartz SiO₂", "formula": "SiO2", "defect": "C on a site of Si paired with an interstitial H", "symbol": "C_Si–H_i", "charge": "+1", "space_group_of_the_host": "P3_221", "series": ["Local modes of an interstitial H paired with another defect, in α-quartz SiO₂", "Local modes of C_Si–H_i in α-quartz SiO₂, by charge", "Local modes of C_Si–H_i(+1) across hosts"], "method": "Every value is calculated by DFT, and not measured, in the plane-wave PAW program VASP 6.6.1, and is in the meta-GGA r²SCAN unless it's under another method's name. The cell has 72 sites, on the lattice of r²SCAN in our DFT code, with one mean-value k-point, a cutoff of 500 eV and the PAW files C_GW_new, H_GW, O_GW_new and Si. Its charge has a uniform background, and its forces no correction for that. Each run began with a rough one in PBEsol, from neutral atoms, whose mismatch in charge can set off a BRMIX warning there. The form and spin that it starts from were the lowest at this charge in HSE06, in a search of many sites, shapes and spins in our DFT code, on an earlier build, in which this charge is stable for some Fermi levels. That leaves out states whose carrier spreads into the host's bands. Such a search misses a lower form in about 4% of cases. r²SCAN relaxed that start, and moved each light atom (H#2 and C#1) by ±0.02 Å along three axes. The other force constants began as the perfect supercell's in r²SCAN, with guessed springs for new bonds. Those that a local mode needs were then calculated, by further moves along it, until at least 95% of it lay along calculated moves. That analysis is by our own code. To compare methods, the screened hybrid HSE06 and the GGAs PBEsol and RPBE were each set to relax the defect in that cell, and to move it there along the highest of those modes, up to three (only the highest of a degenerate set), allowing for a small change in their shape. All keep that one lattice. Each method's own would change its values. A stretch's anharmonic levels solve Schrödinger's equation on r²SCAN's curve along that mode alone. That leaves out its coupling to bends, rotation and the neighbours' own motion, which matters most for H between two atoms or in a strong hydrogen bond. There is no dispersion term, spin–orbit coupling, temperature or zero-point expansion of the lattice.", "lab_check": "For modes of H, r²SCAN passed a check against 43 measured lines, mostly stretches, in Si, Ge, III–V and II–VI compounds and oxides. Taking the anharmonic fundamental where one is given, it was 3.3% off on average and 12% at worst, and its changes between defects in one host were 15% off, with the right sign in all 61 that were over 3%. Ten of those stretches have only a harmonic value, which was 5% too high on average. With the same anharmonic shifts, HSE06 was about 4% off (mostly too high), PBEsol 6% (mostly too low) and RPBE 3%. For modes of heavier atoms, r²SCAN passed a check against 45 measured lines in semiconductors, with none in an oxide. It found no mode for one. Its harmonic values of the rest were 2.0% off on average and 9% at worst, and its changes between defects in one host were 8% off, with the right sign in 269 of the 270 that were over 3%. HSE06 was about 2% off, and PBEsol and RPBE 3 to 4% too low. Over both H and heavier atoms, 45 isotope shifts were 4.6% off. Most of the measured lines were read in abstracts, reviews and tables, and no mode in a gap of the host's bands was among them.", "known_error": "In 95 defects in oxides, nitrides and other crystals with wide gaps, a cell of about twice this size changed local modes by 0.5% on average and 2.6% at most, but for one that relaxed otherwise. A 2×2×2 k-mesh changed those of about 120 defects by 0.2% on average and 3% at most. Harder PAW files at 950 eV changed 115 defects' modes by 0.5% on average and 7% at most. Moving every atom changed three defects' by at most 0.2%. A mode near a band's edge can count as local in one cell and not in another, and one can be missed if it's weakly localised, above all in a gap, or if it lies mostly on a displaced neighbour. Under 1,000 cm⁻¹ HSE06's values, which come from its forces, are now and then rough. ", "definitions": "A local mode here lies outside the perfect crystal's phonon bands (over 1% above their top, or in a gap and 2.5% clear of them), and has at least 30% of its kinetic energy on the light atoms and their neighbours. The defect's other atoms may have modes of their own, which are given apart, and only where they were calculated and lie over 2% above the bands. The point group is that of the atoms within about 3 Å of the defect, to 0.05 Å. Modes that it makes degenerate are given as one, at their mean, since the cell's shape and its k-points can split them, and can lower the point group too. Wavenumbers are harmonic unless they're called anharmonic, and are for each element's commonest isotope. Whether a mode shows in infrared absorption or Raman scattering isn't calculated. A light atom's force constants and own wavenumbers are with every other atom held, along its three principal axes, and aren't lines of a spectrum. Its quartiles are those of the wavenumbers among which its kinetic energy along that axis is shared once all atoms move. Inside the host's bands these are rough, since they rest mostly on the perfect crystal's force constants, and are no sharp lines. A small v is a vacancy.", "structure_in_r²SCAN": {"shape": "One C lies 0.70 Å from a 4-fold site of Si, with 3 O at 1.27 to 1.29 Å. One H lies between the sites, with 1 O at 0.97 Å. Those two atoms are 2.87 Å apart.", "point_group": "C1", "atoms_Å": {"C#1": "0.000 0.000 0.000", "H#2": "2.427 0.372 -1.483", "O#3": "1.619 0.852 -1.716", "O#4": "-0.529 -0.772 -0.864", "O#5": "-0.557 1.137 0.180", "O#6": "1.005 -0.332 0.734", "O#7": "4.277 -0.740 -1.162", "Si#8": "1.924 2.344 -2.298"}, "largest_force_left_eV/Å": 0.008}, "electrons_in_r²SCAN": {"net_spin_μB": 0, "least_gap_within_one_spin_at_the_k_point_eV": 5.5, "energies_of_other_net_spins_above_it_unrelaxed_eV": {"2 μB": 6.0}}, "top_of_the_host's_phonon_bands_in_r²SCAN": "1226 cm⁻¹, from the force constants of a perfect cell of 144 sites. Those lack the long-range field of the longest longitudinal optical waves, which may lie higher, or in a gap. Without that field a gap among the optical bands can also close, and a mode in it then isn't listed.", "local_modes": [{"r²SCAN_wavenumber_cm⁻¹": 3687, "degeneracy": 1, "lies": "201% above the host's phonon bands", "motion": "It mainly stretches O#3–H#2.", "shares_of_its_kinetic_energy": {"H#2": 0.94, "O#3": 0.06}, "moves_for_a_longest_of_1": {"H#2": "0.82 -0.52 0.25", "O#3": "-0.05 0.03 -0.02"}, "changes_of_bonds_with_those_moves": {"H#2–O#3": 1.06}, "direction_of_H#2's_move": "76° from the c axis", "isotopes_in_r²SCAN": [{"change": "D in place of H at H#2", "wavenumber_cm⁻¹": 2684, "shift_cm⁻¹": -1002.5, "ratio_of_H's_to_D's": 1.373}, {"change": "¹⁸O in place of ¹⁶O at O#3", "wavenumber_cm⁻¹": 3675, "shift_cm⁻¹": -12.0}], "anharmonic_in_r²SCAN": {"fundamental_cm⁻¹": 3512, "change_from_the_harmonic_%": -4.7, "first_overtone_cm⁻¹": 6841, "fundamental_with_D_cm⁻¹": 2593, "ratio_of_H's_to_D's": 1.355, "change_in_O#3–H#2_in_Å_and_energy_in_eV": ["-0.250 2.922", "-0.125 0.505", "0.000 0.000", "0.125 0.279", "0.250 0.857", "0.375 1.492", "0.500 2.066"]}, "by_method_cm⁻¹": {"r²SCAN": 3687, "HSE06": 3754, "PBEsol": 3506, "RPBE": 3626}, "methods'_range_as_%_of_their_mean": 6.8}, {"r²SCAN_wavenumber_cm⁻¹": 1536, "degeneracy": 1, "lies": "25% above the host's phonon bands", "shares_of_its_kinetic_energy": {"C#1": 0.67, "O#4": 0.21, "O#5": 0.07}, "moves_for_a_longest_of_1": {"C#1": "0.18 0.76 0.63", "O#4": "-0.17 -0.30 -0.34", "O#5": "0.10 -0.25 -0.07", "O#6": "-0.07 -0.02 -0.08"}, "changes_of_bonds_with_those_moves": {"C#1–O#4": 1.44, "C#1–O#5": -0.95, "C#1–O#6": -0.4}, "direction_of_C#1's_move": "51° from the c axis", "isotopes_in_r²SCAN": [{"change": "¹³C in place of ¹²C at C#1", "wavenumber_cm⁻¹": 1496, "shift_cm⁻¹": -39.8}, {"change": "¹⁸O in place of ¹⁶O at O#4", "wavenumber_cm⁻¹": 1521, "shift_cm⁻¹": -14.8}], "by_method_cm⁻¹": {"r²SCAN": 1536, "HSE06": 1576, "PBEsol": 1522, "RPBE": 1482}, "methods'_range_as_%_of_their_mean": 6.2}, {"r²SCAN_wavenumber_cm⁻¹": 1503, "degeneracy": 1, "lies": "23% above the host's phonon bands", "shares_of_its_kinetic_energy": {"C#1": 0.66, "O#6": 0.13, "O#5": 0.13, "O#4": 0.03}, "moves_for_a_longest_of_1": {"C#1": "-0.75 0.53 -0.39", "H#2": "0.10 0.08 -0.13", "O#4": "0.09 0.09 0.14", "O#5": "0.17 -0.34 -0.06", "O#6": "0.29 -0.14 0.21"}, "changes_of_bonds_with_those_moves": {"C#1–O#4": -0.44, "C#1–O#5": -1.13, "C#1–O#6": 1.33}, "direction_of_C#1's_move": "67° from the c axis", "isotopes_in_r²SCAN": [{"change": "¹³C in place of ¹²C at C#1", "wavenumber_cm⁻¹": 1465, "shift_cm⁻¹": -38.5}], "by_method_cm⁻¹": {"r²SCAN": 1503, "HSE06": 1548, "PBEsol": 1489, "RPBE": 1450}, "methods'_range_as_%_of_their_mean": 6.5}, {"r²SCAN_wavenumber_cm⁻¹": 1243, "degeneracy": 1, "lies": "1% above the host's phonon bands, but so near them that the longest longitudinal optical waves, which the cell lacks, may reach it", "motion": "It's mostly a motion of other atoms, with under a tenth of its kinetic energy on H#2 and C#1.", "shares_of_its_kinetic_energy": {"O#6": 0.3, "O#5": 0.29, "O#4": 0.28}, "moves_for_a_longest_of_1": {"C#1": "-0.17 -0.03 -0.17", "H#2": "0.07 0.11 -0.04", "O#4": "-0.26 -0.65 -0.68", "O#5": "-0.30 0.89 0.31", "O#6": "0.73 -0.42 0.54", "Si#8": "-0.02 -0.05 0.02"}, "changes_of_bonds_with_those_moves": {"C#1–O#4": 0.76, "C#1–O#5": 0.94, "C#1–O#6": 1.2}}, {"r²SCAN_wavenumber_cm⁻¹": 1017, "degeneracy": 1, "lies": "in the gap between the host's phonon bands, from 861 to 1062 cm⁻¹", "motion": "H#2 moves across its bond to O#3: a bend, or wag.", "shares_of_its_kinetic_energy": {"H#2": 0.8, "Si#8": 0.07, "O#3": 0.05}, "moves_for_a_longest_of_1": {"H#2": "0.53 0.79 -0.32", "O#3": "-0.06 0.01 0.00", "Si#8": "0.04 -0.04 0.01"}, "direction_of_H#2's_move": "71° from the c axis", "isotopes_in_r²SCAN": [{"change": "D in place of H at H#2", "no_value": "It then mixes with other modes, or no longer counts as local."}]}, {"r²SCAN_wavenumber_cm⁻¹": 930, "degeneracy": 1, "lies": "in the gap between the host's phonon bands, from 861 to 1062 cm⁻¹", "motion": "It's mostly a motion of other atoms, with under a tenth of its kinetic energy on H#2 and C#1.", "shares_of_its_kinetic_energy": {"O#3": 0.51, "Si#8": 0.38}, "moves_for_a_longest_of_1": {"C#1": "-0.15 -0.09 0.10", "H#2": "0.61 0.17 -0.17", "O#3": "-0.23 -0.90 0.37", "O#4": "0.04 -0.04 -0.09", "O#5": "0.03 0.07 0.02", "O#6": "0.03 0.08 -0.05", "Si#8": "0.16 0.58 -0.24"}}], "light_atoms_in_r²SCAN": [{"atom": "H#2", "neighbours_Å": {"O#3": 0.969}, "nearest_N_O_or_F_that_it_faces": "O#7, at 2.18 Å from it and 3.15 Å from O#3, with an angle of 174° at the H", "principal_axes": [{"axis": "-0.82 0.52 -0.25", "force_constant_eV/Å²": 47.5, "own_wavenumber_cm⁻¹": 3578, "quartiles_cm⁻¹": [3690, 3690, 3690]}, {"axis": "0.58 0.76 -0.30", "force_constant_eV/Å²": 3.47, "own_wavenumber_cm⁻¹": 967, "quartiles_cm⁻¹": [1020, 1020, 1020]}, {"axis": "-0.03 0.39 0.92", "force_constant_eV/Å²": 0.73, "own_wavenumber_cm⁻¹": 445, "quartiles_cm⁻¹": [400, 450, 470]}], "harmonic_zero_point_energy_saved_by_D_meV": 88}, {"atom": "C#1", "neighbours_Å": {"O#4": 1.274, "O#5": 1.279, "O#6": 1.288}, "principal_axes": [{"axis": "-0.06 -0.83 -0.56", "force_constant_eV/Å²": 76.7, "own_wavenumber_cm⁻¹": 1318, "quartiles_cm⁻¹": [770, 1540, 1540]}, {"axis": "0.78 -0.39 0.50", "force_constant_eV/Å²": 72.3, "own_wavenumber_cm⁻¹": 1280, "quartiles_cm⁻¹": [850, 1500, 1500]}, {"axis": "-0.63 -0.40 0.67", "force_constant_eV/Å²": 18.3, "own_wavenumber_cm⁻¹": 645, "quartiles_cm⁻¹": [600, 700, 700]}]}], "bonds_by_method_Å": {"H#2–O#3": {"r²SCAN": 0.969, "HSE06": 0.965, "PBEsol": 0.984, "RPBE": 0.974}, "H#2···O#7": {"r²SCAN": 2.182, "HSE06": 2.188, "PBEsol": 2.075, "RPBE": 2.198}, "mean from C#1 to O#4, O#5 and O#6": {"r²SCAN": 1.28, "HSE06": 1.274, "PBEsol": 1.285, "RPBE": 1.293}}, "host_crystal": {"primitive_cell_Å": ["4.9192 0.0000 0.0000", "-2.4596 4.2602 0.0000", "0.0000 0.0000 5.4160"], "supercell_matrices": {"72 sites": [[-1, -2, -1], [1, 2, -1], [2, 0, -1]]}}, "run_times": ["r²SCAN relaxation, force constants and local modes, in VASP, in the small cell (73 atoms): 3,921 s on 16 vCPUs (Intel Xeon).", "HSE06 relaxation and displacements, in VASP, in the small cell (73 atoms): 2,696 s on 16 vCPUs (AMD EPYC).", "PBEsol relaxation and displacements, in VASP, in the small cell (73 atoms): 450 s on 16 vCPUs (AMD EPYC).", "RPBE relaxation and displacements, in VASP, in the small cell (73 atoms): 445 s on 16 vCPUs (AMD EPYC).", "r²SCAN single point at another spin, in VASP, in the small cell (73 atoms): 197 s on 16 vCPUs (Intel Xeon)."]}